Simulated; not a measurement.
{"formula": "RbAu2P", "space_group": "Cmcm", "property": "band gap", "method": {"name": "HSE06, without phonons or spin–orbit coupling, but for the values that name the coupling", "program": "dft", "known_error": "In our tests on 150 semiconductors to which it gave 1 to 4 eV, HSE06 missed the measured gap by 0.3 eV on average, and was up to about 1 eV too narrow in ionic ones."}, "notes": ["HSE06's band edges were sought on its k-mesh, at points where the ground state's bands lie at or near their edges, and where its own levels pointed to a narrower gap. So a place that symmetry doesn't fix is usually taken from those bands, and is only rough.", "The change that spin–orbit coupling makes to the gap is from HSE06 made self-consistent with it.", "Coordinates of k are in the reciprocal axes of the conventional cell."], "caution": "The crystal's structure or ground state is in some doubt; see the notes after the results.", "structure": {"cell": {"a": 4.549, "b": 13.846, "c": 7.173}, "sites": [["Rb", "4c", 0, 0.3597, 0.25], ["Au", "4a", 0, 0, 0], ["Au", "4c", 0, 0.6501, 0.25], ["P", "4c", 0, 0.1101, 0.25]], "relaxed_in": "r²SCAN+rVV10", "starting_structure": "a guess, made by putting other elements into another crystal's structure, and relaxing or resizing it with learned potentials"}, "values": {"band_gap_eV": 1.61, "gap_type": "indirect", "valence_top_at": "near k = (0.52, 0, 0.44)", "conduction_bottom_at": "Γ", "least_direct_gap_eV": 1.66, "least_direct_gap_at": "near k = (0.54, 0.04, 0.47)", "band_gap_with_spin_orbit_eV": 1.61, "gap_type_with_spin_orbit": "indirect, but nearly direct", "least_direct_gap_with_spin_orbit_eV": 1.63}, "ground_state": {"method": "r²SCAN+rVV10", "program": "dft", "energy_above_hull_meV_per_atom": 0, "band_gap_eV": 1.09, "band_gap_with_spin_orbit_eV": 1.09, "magnetic_order": "none"}, "notes_on_the_results": {"notes": ["The remaining notes are on the crystal's structure and ground state.", "Learned potentials relaxed some other structures of this formula and put them higher, and DFT didn't calculate them, so one may still be lower."]}, "run_times": {"this_property": ["HSE06 single point with band energies, 2 runs (8 atoms): 15 s (36 k-points, bands at 2 k-points) and 78 s (72 k-points, bands at 5 k-points) on 16 vCPUs (Intel Xeon).", "HSE06+SOC single point with band energies (8 atoms, 36 k-points, bands at 2 k-points): 3.0 min on 16 vCPUs (Intel Xeon).", "Together these used 72 vCPU-minutes."]}}